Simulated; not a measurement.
{"series": "Paramagnetic pairs with an interstitial H in SiGe, ordered as zinc blende (the real alloy is random), at the charge 0", "what_changes": "its partner (a small v is a vacancy)", "about": "These values are gathered from the members' own records, and the series may have further members that aren't given here. A pair of members is compared in the methods that have both. The methods disagree on it if two put it in opposite orders, each by more than any stated margin, and it's otherwise too close to tell if one is within that margin. Signs are counted likewise. A percentage is null where the mean size is within the margin. Agreement between methods doesn't show that they're right.", "quantities": [{"quantity": "the principal hyperfine coupling of ⁷³Ge, for the shell and along the axis where it's largest in HSE06, in MHz", "methods_and_checks": ["These are calculated by DFT in VASP, in HSE06, a dielectric-dependent PBE0, r²SCAN and PBEsol, all at HSE06's static structure, with no spin–orbit coupling. Even in the hybrids, a small isotropic part can be off by tens of per cent or more for that reason, as each record's tests on radicals show. Each cell has one k-point. For the same spin density a coupling goes as 1/S. Against measured couplings, HSE06's median error in size was 7% for nuclei other than transition-metal guests' own, which passed our check, and 39% for those, which missed it: d³ and d⁵ ions were too small, and the d⁷ and d⁸ ions of Co, Ni and Cu too large."], "members": [{"member": "C_Si, S = 1/2", "note": "In PBEsol this coupling differs between the one k-point and a mesh by 16% of the larger.", "HSE06": -100.0, "DD-PBE0": -79.9, "r²SCAN": -94.0, "PBEsol": -62.1}, {"member": "O_i, S = 1/2", "note": "never the lowest charge. In PBEsol this coupling differs between the one k-point and a mesh by 18% of the larger.", "HSE06": -168.0, "DD-PBE0": -137.0, "r²SCAN": -152.0, "PBEsol": -104.0}, {"member": "Sn_Ge, S = 1/2", "note": "its one k-point may be rough; never the lowest charge. In PBEsol this coupling differs between the one k-point and a mesh by 43% of the larger.", "HSE06": -16.1, "DD-PBE0": -11.6, "r²SCAN": -13.3, "PBEsol": -8.01}, {"member": "v_Si, S = 1/2", "HSE06": -199.0, "DD-PBE0": -169.0, "r²SCAN": -182.0, "PBEsol": -143.0}], "agreement": {"margin": 1.0, "all methods": {"on_each_member's_sign": {"agree": 4, "disagree": 0}, "on_each_pair's_order": {"agree": 6, "disagree": 0}}, "DD-PBE0 against HSE06": {"on_each_member's_sign": {"agree": 4, "disagree": 0}, "on_each_pair's_order": {"agree": 6, "disagree": 0}, "mean_difference": 21.4, "mean_absolute_difference_as_percent_of_the_mean_size": 17.7, "mean_absolute_difference_in_changes_between_members_as_percent_of_their_mean_size": 14.5}, "r²SCAN against HSE06": {"on_each_member's_sign": {"agree": 4, "disagree": 0}, "on_each_pair's_order": {"agree": 6, "disagree": 0}, "mean_difference": 10.4, "mean_absolute_difference_as_percent_of_the_mean_size": 8.7, "mean_absolute_difference_in_changes_between_members_as_percent_of_their_mean_size": 8.5}, "PBEsol against HSE06": {"on_each_member's_sign": {"agree": 4, "disagree": 0}, "on_each_pair's_order": {"agree": 6, "disagree": 0}, "mean_difference": 41.5, "mean_absolute_difference_as_percent_of_the_mean_size": 34.4, "mean_absolute_difference_in_changes_between_members_as_percent_of_their_mean_size": 30.1}}}, {"quantity": "the principal hyperfine coupling of ²⁹Si, for the shell and along the axis where it's largest in HSE06, in MHz", "methods_and_checks": ["These are calculated by DFT in VASP, in HSE06, a dielectric-dependent PBE0, r²SCAN and PBEsol, all at HSE06's static structure, with no spin–orbit coupling. Even in the hybrids, a small isotropic part can be off by tens of per cent or more for that reason, as each record's tests on radicals show. Each cell has one k-point. For the same spin density a coupling goes as 1/S. Against measured couplings, HSE06's median error in size was 7% for nuclei other than transition-metal guests' own, which passed our check, and 39% for those, which missed it: d³ and d⁵ ions were too small, and the d⁷ and d⁸ ions of Co, Ni and Cu too large."], "members": [{"member": "C_Si, S = 1/2", "HSE06": -32.9, "DD-PBE0": -33.4, "r²SCAN": -35.3, "PBEsol": -31.9}, {"member": "O_i, S = 1/2", "note": "never the lowest charge. In PBEsol this coupling differs between the one k-point and a mesh by 12% of the larger.", "HSE06": -37.8, "DD-PBE0": -34.1, "r²SCAN": -39.0, "PBEsol": -28.0}, {"member": "Sn_Ge, S = 1/2", "note": "its one k-point may be rough; never the lowest charge. In PBEsol this coupling differs between the one k-point and a mesh by 42% of the larger.", "HSE06": -11.9, "DD-PBE0": -9.75, "r²SCAN": -12.4, "PBEsol": -7.77}, {"member": "v_Si, S = 1/2", "note": "In PBEsol this coupling differs between the one k-point and a mesh by 21% of the larger.", "HSE06": -24.0, "DD-PBE0": -22.4, "r²SCAN": -27.3, "PBEsol": -21.2}], "agreement": {"margin": 1.0, "all methods": {"on_each_member's_sign": {"agree": 4, "disagree": 0}, "on_each_pair's_order": {"agree": 5, "disagree": 1}}, "DD-PBE0 against HSE06": {"on_each_member's_sign": {"agree": 4, "disagree": 0}, "on_each_pair's_order": {"agree": 5, "disagree": 0, "too_close_to_tell": 1}, "mean_difference": 1.74, "mean_absolute_difference_as_percent_of_the_mean_size": 7.5, "mean_absolute_difference_in_changes_between_members_as_percent_of_their_mean_size": 15.2}, "r²SCAN against HSE06": {"on_each_member's_sign": {"agree": 4, "disagree": 0}, "on_each_pair's_order": {"agree": 6, "disagree": 0}, "mean_difference": -1.85, "mean_absolute_difference_as_percent_of_the_mean_size": 6.9, "mean_absolute_difference_in_changes_between_members_as_percent_of_their_mean_size": 11.1}, "PBEsol against HSE06": {"on_each_member's_sign": {"agree": 4, "disagree": 0}, "on_each_pair's_order": {"agree": 5, "disagree": 1}, "mean_difference": 4.43, "mean_absolute_difference_as_percent_of_the_mean_size": 16.6, "mean_absolute_difference_in_changes_between_members_as_percent_of_their_mean_size": 32.0}}}]}